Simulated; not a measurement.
{"material": "Fm-3m MgS(100) on Fd-3m Ge(100)", "family": "junctions of semiconductors and insulators", "design": {"substrate": "Ge", "film": "MgS", "fit": 1}, "method": "One abrupt interface between two stoichiometric slabs in vacuum, at 0 K, with the film strained to the substrate. Indices are on the axes of each space group's standard setting. Each crystal was relaxed beforehand in r²SCAN+rVV10 in VASP. The learned potential PET-MAD ranked its faces and endings, and with D3 chose the arrangement, and but for magnetic metals and some other magnets set the film's thinning and inner displacements and each slab's far face, which DFT holds as they are. r²SCAN+rVV10 in our DFT code (PAW, 480 eV, dipole correction) relaxed up to 6 Å on each side of the interface, and the same atoms of each slab alone, for up to three pairs of endings. The values are those of the pair with the highest work of separation less the cost of its two cuts, which is the potential's less what the bare slabs gain in DFT. Band edges are those of the unstrained bulk crystals in HSE06, plus any spin–orbit shift from r²SCAN in VASP, lined up by the atoms' potentials in each slab's middle, and followed to the interface along any field there.", "check_against_measurements": {"summary": "The valence offsets were compared with published measurements on 103 pairs, whatever face was measured, and the conduction offsets on 40, many of them derived from measured gaps. They were 0.91 and 0.93 eV off (root mean square). Half of the valence offsets were within 0.38 eV, but 19 missed by over 1 eV, and the worst by 3.9 eV. Sorted afterwards, those with a face that is said to be made neutral by a partly filled plane, or with a warning of a field, did no better than predicting no change, and those with a gap of over 6 eV were about 1.2 eV off. The work and the dipole are unchecked. About a fifth of the library was added after this comparison: most of its magnets, ordered alloys and semimetals, every crystal of over 24 atoms, and those with Pr, Nd or a noble gas.", "properties": {"valence offset": {"bar": "missed, with a mean error in a change of 0.92 eV, against a bar of 0.35 and 1.76 for predicting no change", "least_change_taken_as_resolved": "0.95 eV"}, "conduction offset": {"bar": "missed, with a mean error in a change of 0.70 eV, against a bar of 0.35 and 1.42 for predicting no change", "least_change_taken_as_resolved": "0.95 eV"}}}, "known_limit": "Our DFT code often warns that a k-mesh, which is shifted off Γ, lacks the crystal's symmetry. For 107 bulk crystals with that warning, the HSE06 gaps were within 0.1 eV of VASP's. Its effect on the slabs is untested.", "warnings": ["Nothing tests how far the two crystals would react in time, or whether this interface could be grown. Other faces, endings or oxygen contents can give very different values."], "substrate": {"formula": "Ge", "space_group": "Fd-3m", "lattice_lengths_A": [5.658, 5.658, 5.658], "face": "(100)", "cells_in_the_ending": 1, "outer_planes_before_relaxing": "Ge, Ge at 1.4 Å, Ge at 2.8 Å", "hse06_gap_eV": 0.67, "r2scan_rvv10_gap_without_spin_orbit_coupling_eV": 0.44, "spin_orbit_coupling_included": true, "bare_ionisation_energy_eV": 4.55, "bare_electron_affinity_eV": 3.88}, "film": {"formula": "MgS", "space_group": "Fm-3m", "lattice_lengths_A": [5.18, 5.18, 5.18], "face": "(100)", "cells_in_the_ending": 1, "outer_planes_before_relaxing": "MgS, MgS at 2.6 Å", "on_the_relaxed_bare_face": "each element's outermost atom lies at a depth of 0.0 Å for S and 0.2 Å for Mg", "note": "The lattice lengths are the unstrained crystal's, and the bare levels the strained film's.", "hse06_gap_eV": 3.83, "r2scan_rvv10_gap_without_spin_orbit_coupling_eV": 3.46, "spin_orbit_coupling_included": false, "bare_ionisation_energy_eV": 6.0, "bare_electron_affinity_eV": 2.17}, "fit": "5 cells of MgS(100) on 4 of Ge(100), with [031] along [011], in 64.0 Å² and 142 atoms; the film is strained by −2.3% and −2.3% in the plane and +1.6% along its normal", "values": {"valence_offset_eV": -2.94, "conduction_offset_eV": 0.23, "work_of_separation_J_per_m2": 0.48, "shortest_distance_across_A": 2.5, "interface_dipole_eV": -1.48, "alignment": "straddling (type I), with the lower conduction edge in Ge and the higher valence edge in Ge"}, "standard_errors": {}, "definitions": {"valence_offset_eV": "The film's valence edge less the substrate's.", "conduction_offset_eV": "The film's conduction edge less the substrate's.", "work_of_separation_J_per_m2": "The energy to part the interface into two relaxed slabs, with the film still strained.", "shortest_distance_across_A": "The shortest distance between an atom of the substrate and one of the film.", "interface_dipole_eV": "How far joining raises the film's levels against the substrate's, from where a common vacuum level puts them."}, "search": ["the learned potential PET-MAD, with D3's dispersion, relaxed 32 placings, and has a work of separation of 0.57 J/m² for this one", "Ge ends, before relaxing and in one cell of its face, in Ge, Ge at 1.4 Å, Ge at 2.8 Å", "MgS ends, before relaxing and in one cell of its face, in MgS, MgS at 2.6 Å", "the far face of Ge, away from the interface, is capped with hydrogen, which the count of atoms includes"], "other_endings": [], "bonding": "shortest distance across 2.50 Å (S–Ge, the film's atom first); contacts within 1.17 times their covalent radii and 0.7 Å of both atoms' shortest: S–Ge 3.1 per nm² at 2.50 Å, Mg–Ge 3.1 per nm² at 2.65 Å", "structure": {"cell_A": [[8.002, 0.0, 0.0], [0.0, 8.002, 0.0], [0.0, 0.0, 53.76]], "symbols": "Ge Ge Ge Ge Ge Ge Ge Ge Ge Ge Ge Ge Ge Ge Ge Ge H H Ge Ge Ge Ge Ge Ge Ge Ge Ge Ge Ge Ge Ge Ge Ge Ge H H Ge Ge Ge Ge Ge Ge Ge Ge Ge Ge Ge Ge Ge Ge Ge Ge H H Ge Ge Ge Ge Ge Ge Ge Ge Ge Ge Ge Ge Ge Ge Ge Ge H H Mg S Mg S Mg S Mg S Mg S Mg S Mg S Mg S Mg S Mg S Mg S Mg S Mg S Mg S Mg S Mg S Mg S Mg S Mg S Mg S Mg S Mg S Mg S Mg S Mg S Mg S Mg S Mg S Mg S Mg S Mg S Mg S Mg S Mg S Mg S", "substrate_atoms": 72, "positions_from_the_learned_potential_A": [[0.01, 2.01, 7.5], [0.0, 0.01, 8.88], [2.0, 0.0, 10.29], [2.0, 2.0, 11.71], [-0.0, 2.0, 13.12], [-0.0, 4.0, 14.54], [2.0, 4.0, 15.95], [2.0, 2.0, 17.37], [0.0, 2.0, 18.78], [0.0, 0.0, 20.2], [2.0, -0.0, 21.61], [2.0, 2.0, 23.03], [7.98, 1.99, 24.5], [7.96, 7.91, 25.89], [2.0, 7.99, 27.23], [1.5, 1.94, 28.63], [1.19, 2.02, 6.56], [6.81, 2.01, 6.56], [0.01, 6.01, 7.5], [0.0, 4.01, 8.88], [2.0, 4.01, 10.29], [2.0, 6.01, 11.71], [-0.0, 6.0, 13.12], [-0.0, 8.0, 14.54], [2.0, 8.0, 15.95], [2.0, 6.0, 17.37], [0.0, 6.0, 18.78], [-0.0, 4.0, 20.2], [2.0, 4.0, 21.61], [2.0, 6.0, 23.03], [7.99, 6.01, 24.39], [0.02, 4.09, 25.86], [2.0, 3.99, 27.32], [2.49, 6.03, 28.64], [1.19, 6.02, 6.56], [6.81, 6.01, 6.56], [4.01, 2.01, 7.5], [4.0, 0.01, 8.88], [6.0, 0.0, 10.29], [6.0, 2.0, 11.71], [4.0, 2.0, 13.12], [4.0, 4.0, 14.54], [6.0, 4.0, 15.95], [6.0, 2.0, 17.37], [4.0, 2.0, 18.78], [4.0, -0.0, 20.2], [6.0, -0.0, 21.61], [6.0, 2.0, 23.03], [4.01, 1.98, 24.39], [4.03, 0.07, 25.89], [6.0, 7.99, 27.44], [6.96, 2.06, 28.51], [5.2, 2.02, 6.56], [2.81, 2.01, 6.56], [4.01, 6.01, 7.5], [4.0, 4.01, 8.88], [6.0, 4.01, 10.29], [6.0, 6.01, 11.71], [4.0, 6.0, 13.12], [4.0, 8.0, 14.54], [6.0, 8.0, 15.95], [6.0, 6.0, 17.37], [4.0, 6.0, 18.78], [4.0, 4.0, 20.2], [6.0, 4.0, 21.61], [6.0, 6.0, 23.03], [4.02, 6.0, 24.5], [3.98, 3.9, 25.86], [6.0, 3.99, 27.28], [5.02, 5.93, 28.51], [5.2, 6.02, 6.56], [2.81, 6.01, 6.56], [5.99, 7.99, 47.01], [6.8, 2.38, 47.2], [6.8, 2.39, 44.56], [1.19, 1.59, 44.47], [7.6, 4.79, 41.88], [6.8, 2.39, 41.88], [6.8, 2.39, 39.24], [4.4, 3.19, 39.24], [7.6, 4.79, 36.61], [6.8, 2.39, 36.61], [6.81, 2.38, 34.14], [7.54, 4.78, 33.92], [7.67, 4.82, 31.4], [6.7, 2.4, 30.88], [7.59, 4.79, 47.01], [0.39, 7.19, 47.2], [0.39, 7.19, 44.56], [2.79, 6.39, 44.47], [1.19, 1.59, 41.88], [0.39, 7.19, 41.88], [0.39, 7.19, 39.24], [6.0, 7.99, 39.24], [1.19, 1.59, 36.61], [0.39, 7.19, 36.61], [0.41, 7.19, 33.92], [1.17, 1.59, 33.93], [1.28, 1.58, 31.27], [0.33, 7.23, 31.3], [2.79, 6.39, 47.01], [3.59, 0.78, 47.2], [3.59, 0.79, 44.56], [6.0, 7.99, 44.47], [4.4, 3.19, 41.88], [3.6, 0.79, 41.88], [3.6, 0.79, 39.24], [1.19, 1.59, 39.24], [4.4, 3.19, 36.61], [3.6, 0.79, 36.61], [3.58, 0.78, 33.92], [4.46, 3.2, 33.92], [4.32, 3.15, 31.4], [3.66, 0.75, 31.3], [4.39, 3.19, 47.01], [5.2, 5.59, 47.2], [5.19, 5.59, 44.56], [7.6, 4.79, 44.47], [6.0, 7.99, 41.88], [5.2, 5.59, 41.88], [5.2, 5.59, 39.24], [2.8, 6.39, 39.24], [6.0, 7.99, 36.61], [5.2, 5.59, 36.61], [5.18, 5.6, 34.14], [6.0, 7.99, 33.97], [6.0, 7.99, 31.45], [5.3, 5.57, 30.88], [1.19, 1.59, 47.01], [1.99, 3.99, 47.2], [1.99, 3.99, 44.56], [4.39, 3.19, 44.47], [2.8, 6.39, 41.88], [1.99, 3.99, 41.88], [1.99, 3.99, 39.24], [7.6, 4.79, 39.24], [2.8, 6.39, 36.61], [1.99, 3.99, 36.61], [2.0, 3.99, 33.97], [2.82, 6.38, 33.94], [2.72, 6.4, 31.28], [2.0, 3.99, 31.45]], "relaxed_positions_A": [[0.01, 2.01, 7.5], [0.0, 0.01, 8.88], [2.0, 0.0, 10.29], [2.0, 2.0, 11.71], [0.0, 2.0, 13.12], [0.0, 4.0, 14.54], [2.0, 4.0, 15.95], [2.0, 2.0, 17.37], [0.0, 2.0, 18.78], [0.0, 0.0, 20.2], [2.0, 0.0, 21.61], [2.0, 2.0, 23.03], [7.98, 2.0, 24.5], [7.97, 7.92, 25.88], [2.0, 8.0, 27.22], [1.5, 1.94, 28.65], [1.19, 2.02, 6.56], [6.81, 2.01, 6.56], [0.01, 6.01, 7.5], [0.0, 4.01, 8.88], [2.0, 4.01, 10.29], [2.0, 6.01, 11.71], [0.0, 6.0, 13.12], [0.0, 8.0, 14.54], [2.0, 8.0, 15.95], [2.0, 6.0, 17.37], [0.0, 6.0, 18.78], [0.0, 4.0, 20.2], [2.0, 4.0, 21.61], [2.0, 6.0, 23.03], [7.99, 6.01, 24.4], [0.02, 4.09, 25.87], [2.0, 4.0, 27.33], [2.5, 6.05, 28.65], [1.19, 6.02, 6.56], [6.81, 6.01, 6.56], [4.01, 2.01, 7.5], [4.0, 0.01, 8.88], [6.0, 0.0, 10.29], [6.0, 2.0, 11.71], [4.0, 2.0, 13.12], [4.0, 4.0, 14.54], [6.0, 4.0, 15.95], [6.0, 2.0, 17.37], [4.0, 2.0, 18.78], [4.0, 0.0, 20.2], [6.0, 0.0, 21.61], [6.0, 2.0, 23.03], [4.02, 1.99, 24.4], [4.03, 0.07, 25.88], [6.0, 8.0, 27.44], [6.97, 2.05, 28.51], [5.2, 2.02, 6.56], [2.81, 2.01, 6.56], [4.01, 6.01, 7.5], [4.0, 4.01, 8.88], [6.0, 4.01, 10.29], [6.0, 6.01, 11.71], [4.0, 6.0, 13.12], [4.0, 8.0, 14.54], [6.0, 8.0, 15.95], [6.0, 6.0, 17.37], [4.0, 6.0, 18.78], [4.0, 4.0, 20.2], [6.0, 4.0, 21.61], [6.0, 6.0, 23.03], [4.02, 6.0, 24.5], [3.98, 3.91, 25.87], [6.0, 4.0, 27.3], [5.03, 5.94, 28.51], [5.2, 6.02, 6.56], [2.81, 6.01, 6.56], [6.0, 7.99, 47.03], [6.8, 2.39, 47.23], [6.8, 2.39, 44.59], [1.2, 1.59, 44.5], [7.6, 4.79, 41.9], [6.8, 2.39, 41.9], [6.8, 2.39, 39.27], [4.4, 3.19, 39.27], [7.6, 4.79, 36.64], [6.8, 2.39, 36.64], [6.81, 2.38, 34.09], [7.54, 4.78, 33.97], [7.67, 4.82, 31.4], [6.71, 2.41, 30.97], [7.6, 4.79, 47.03], [0.4, 7.19, 47.23], [0.4, 7.19, 44.59], [2.8, 6.39, 44.5], [1.2, 1.59, 41.9], [0.4, 7.19, 41.9], [0.4, 7.19, 39.27], [6.0, 7.99, 39.27], [1.2, 1.59, 36.64], [0.4, 7.19, 36.64], [0.41, 7.2, 33.93], [1.17, 1.6, 34.0], [1.28, 1.58, 31.27], [0.33, 7.23, 31.39], [2.8, 6.39, 47.03], [3.6, 0.79, 47.23], [3.6, 0.79, 44.59], [6.0, 7.99, 44.5], [4.4, 3.19, 41.9], [3.6, 0.79, 41.9], [3.6, 0.79, 39.27], [1.2, 1.59, 39.27], [4.4, 3.19, 36.64], [3.6, 0.79, 36.64], [3.58, 0.79, 33.93], [4.45, 3.21, 33.97], [4.33, 3.17, 31.4], [3.67, 0.76, 31.39], [4.4, 3.19, 47.03], [5.2, 5.59, 47.23], [5.2, 5.59, 44.59], [7.6, 4.79, 44.5], [6.0, 7.99, 41.9], [5.2, 5.59, 41.9], [5.2, 5.59, 39.27], [2.8, 6.39, 39.27], [6.0, 7.99, 36.64], [5.2, 5.59, 36.64], [5.18, 5.61, 34.09], [6.0, 8.0, 34.01], [6.0, 8.0, 31.44], [5.28, 5.57, 30.97], [1.2, 1.59, 47.03], [2.0, 3.99, 47.23], [2.0, 3.99, 44.59], [4.4, 3.19, 44.5], [2.8, 6.39, 41.9], [2.0, 3.99, 41.9], [2.0, 3.99, 39.27], [7.6, 4.79, 39.27], [2.8, 6.39, 36.64], [2.0, 3.99, 36.64], [2.0, 3.99, 33.99], [2.82, 6.39, 34.0], [2.72, 6.41, 31.27], [2.0, 4.0, 31.51]], "largest_force_eV_per_A": 0.074}, "run_times": ["structure search with the learned potential PET-MAD and D3 (142 atoms): 199 s on 16 vCPUs (Intel Xeon).", "r²SCAN+rVV10 potentials and edges of a bulk crystal in our DFT code, 2 runs (2 atoms): 3 s each on 16 vCPUs (AMD EPYC).", "HSE06 band edges of a bulk crystal in our DFT code, 2 runs (2 atoms): 4 s each on 16 vCPUs (AMD EPYC).", "r²SCAN+rVV10 relaxation of a slab in our DFT code, 3 runs (70 to 142 atoms): 41 to 264 s each on 16 vCPUs (AMD EPYC).", "r²SCAN+rVV10 single point of a slab in our DFT code, 3 runs (70 to 142 atoms): 23 to 448 s each on 16 vCPUs (AMD EPYC, Intel Xeon)."]}